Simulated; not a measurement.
{"formula": "FrAuThTe3", "space_group": "Cmcm", "property": "orbital make-up of the electronic states", "method": {"name": "r²SCAN+rVV10, with Löwdin's projections of the states", "program": "our DFT code", "known_error": "In our tests on 61 crystals, our DFT code and VASP agreed within 0.05 eV on a centre and 1 point on a share nine times in ten, but another choice of orbitals often changes a share by 10 to 60% of itself, and typically moves a centre by 0.1 eV, or by 0.3 for an early metal's d and 0.7 for a metal's p."}, "notes": ["Our DFT code projects the states on free atoms' orbitals, made orthogonal by Löwdin's method, and our own script averages over energy, so counts and shares are approximate.", "A shell's centre is the mean energy of the middle 80% of its filled states, over all its element's atoms, and its marks are the means around their 10% and 90% points. Its count includes its share of the bonds, so a formally empty shell has one too.", "Energies are from the valence-band top, and states are counted down to −12 eV, or −17 for Th 6d, Te 5s and Te 5p. A shell may have gaps between its marks, so its centre is a mean and needn't be a level. Weight in a distant band can pull a mark far out, and the centre too.", "The shares of the highest filled and the lowest empty state are means over any states that are degenerate with them. Those within 0.3 eV can differ, since a flatter band nearby can outweigh that state.", "In reality the 5f states of Th are much changed by spin–orbit coupling and by correlation, which are left out, so their figures are only a rough guide.", "The rest of the states lies in shells that aren't named, such as most elements' outer s, or in no orbital, as between the atoms. Most metals' empty p shells aren't projected on, so their neighbours' counts and shares take in part of that weight.", "The d shell of Th is wide enough to take in part of the neighbours' states, so its weight in the filled states can be too high.", "The f shell of Th is empty in the free atom, so its count is mixed in from other states, and its weight in the filled states depends much on the projection.", "r²SCAN puts the empty f levels of Th too low, so their share of the lowest empty states can be too high.", "The remaining notes are on the crystal's structure and ground state.", "Nearly all the compounds of Fr from which the hull is built are copies of like elements' compounds, so a missing competing phase is likelier than usual.", "The gap in r²SCAN+rVV10 is typically 20 to 30% too narrow, by our tests."], "values": {"filled_shells": {"Au 5d": {"electrons_per_atom": 9.7, "centre_eV": -3.92, "lower_mark_eV": -4.6, "upper_mark_eV": -1.7}, "Th 6d": {"electrons_per_atom": 2.5, "centre_eV": null, "lower_mark_eV": null, "upper_mark_eV": -1.2}, "Th 5f": {"electrons_per_atom": 0.6, "centre_eV": -1.27, "lower_mark_eV": -4.2, "upper_mark_eV": -0.5}, "Te 5s": {"electrons_per_atom": 1.7, "centre_eV": -10.81, "lower_mark_eV": -11.3, "upper_mark_eV": -8.3}, "Te 5p": {"electrons_per_atom": 4.6, "centre_eV": -2.22, "lower_mark_eV": -4.5, "upper_mark_eV": -0.7}}, "shares_within_0.3_eV_of_the_valence_band_top_percent": {"Te 5p": 64, "Au 5d": 18, "Th 5f": 12, "Th 6d": 3, "the rest": 3}, "shares_within_0.3_eV_of_the_conduction_band_bottom_percent": {"Th 6d": 70, "Te 5p": 10, "Th 5f": 6, "Au 5d": 1, "Te 5s": 1, "the rest": 12}, "shares_of_the_highest_filled_state_percent": {"Te 5p": 65, "Au 5d": 17, "Th 5f": 16, "the rest": 2}, "shares_of_the_lowest_empty_state_percent": {"Th 6d": 67, "Te 5p": 9, "Au 5d": 1, "Te 5s": 1, "the rest": 21}}, "structure": {"cell": {"a": 4.481, "b": 17.152, "c": 11.588}, "sites": [["Fr", "4c", 0, 0.2517, 0.25], ["Au", "4c", 0, 0.5344, 0.25], ["Th", "4a", 0, 0, 0], ["Te", "4c", 0, 0.9344, 0.25], ["Te", "8f", 0, 0.3758, 0.5513]], "relaxed_in": "r²SCAN+rVV10", "starting_structure": "a guess, made by putting other elements into another crystal's structure, with its cell estimated from like compounds, by learned potentials and a fit to DFT's volumes"}, "ground_state": {"method": "r²SCAN+rVV10", "program": "our DFT code", "energy_above_hull_meV_per_atom": 0, "magnetic_order": "none"}, "notes_on_the_results": {"notes": ["Part of Th 6d lies far down, among the s bands, which pull its lower mark down to −9.6 eV, and can pull its centre too, which comes out at −3.15 eV, so neither is given as a value.", "These states are calculated without spin–orbit coupling, which would split Au 5d, Te 5p, Th 5f and Th 6d."]}, "run_times": {"this_property": ["Our DFT code, r²SCAN+rVV10 single point with density of states (12 atoms, 108 k-points, 845-point k-mesh for the density of states): 85 s on 16 vCPUs (Intel Xeon)."]}}